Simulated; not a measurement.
{"formula": "Ba3YScS6", "space_group": "R-3c", "property": "phonon spectrum", "method": {"name": "harmonic phonons by finite displacements in r²SCAN+rVV10", "program": "The DFT code for the forces and phonopy 4.13 for the interpolation, with our own scripts for the force constants and sums", "known_error": "In our tests of r²SCAN on insulators without moments, the highest optical frequency at Γ, without any longitudinal shift, was typically 1.3% from the measured one (91 crystals) and the entropy at 298 K 1.2% (62), with nine in ten within about 6 and 4%, but one soft polar mode was 30% too low."}, "notes": ["The force constants are from frozen waves at 4 distinct wavevectors, on a superlattice that is at least 16 Å across.", "The LO–TO splitting is from Born charges and ε∞ found by perturbation theory with r²SCAN.", "The optical frequencies at Γ are without the shift of the longitudinal modes.", "The sums over the modes are given whether or not the crystal survives to each temperature, and leave out anharmonicity and thermal expansion.", "An instability between the calculated wavevectors could be missed, as could a weak one to a uniform strain.", "The Debye temperature is that of a Debye spectrum with the same mean frequency, and can lie far from the usual one, which rests on the sound waves.", "The dispersion's lines are in the reciprocal axes of the conventional cell, and run from Γ up to the wave that doubles the primitive cell. A point with * is interpolated, which is least sure for the lowest branches, and can make a real mode imaginary. At ζ = 0 the longitudinal modes have their shift for that direction.", "Wavevectors q are in the reciprocal axes of the conventional cell.", "The remaining notes are on the crystal's structure and ground state.", "The gap in r²SCAN+rVV10 is typically 20 to 30% too narrow, by our tests."], "structure": {"cell": {"a": 12.074, "c": 13.773}, "sites": [["Ba", "18e", 0.377, 0, 0.25], ["Y", "6a", 0, 0, 0.25], ["Sc", "6b", 0, 0, 0], ["S", "36f", 0.0244, 0.1798, 0.3847]], "relaxed_in": "r²SCAN+rVV10", "starting_structure": "a guess, made by putting other elements into another crystal's structure, and relaxing or resizing it with learned potentials"}, "values": {"has_imaginary_modes": false, "highest_frequency_cm-1": 345, "optical_frequencies_at_gamma_cm-1": [73, 73, 73, 75, 78, 78, 81, 82, 82, 92, 92, 95, 95, 96, 99, 105, 117, 117, 123, 123, 132, 133, 133, 133, 140, 146, 151, 151, 159, 164, 164, 186, 190, 193, 193, 197, 197, 200, 200, 209, 209, 217, 217, 229, 229, 242, 242, 242, 247, 258, 258, 270, 270, 274, 274, 275, 295, 295, 295, 298, 306, 312, 324], "highest_longitudinal_frequency_at_gamma_cm-1": 345, "frequencies_at_zone_boundary_cm-1": {"q = (1/2, 0, 1/2)": [48, 48, 55, 55, 72, 72, 78, 78, 80, 80, 86, 86, 90, 90, 91, 91, 100, 100, 114, 114, 116, 116, 122, 122, 131, 131, 142, 142, 144, 144, 152, 152, 176, 176, 179, 179, 195, 195, 202, 202, 207, 207, 210, 210, 222, 222, 232, 232, 240, 240, 244, 244, 256, 256, 262, 262, 283, 283, 285, 285, 304, 304, 320, 320, 328, 328], "q = (0, 1/2, 1)": [54, 59, 60, 67, 69, 73, 74, 74, 81, 81, 84, 86, 88, 90, 92, 97, 97, 97, 111, 115, 116, 118, 120, 121, 130, 138, 139, 145, 149, 152, 156, 157, 159, 161, 187, 187, 187, 193, 195, 199, 201, 202, 205, 209, 209, 221, 228, 228, 240, 242, 243, 247, 250, 255, 272, 277, 277, 281, 288, 288, 296, 313, 313, 324, 330, 338], "q = (0, 0, 3/2)": [68, 68, 68, 68, 74, 74, 80, 80, 80, 80, 85, 85, 85, 85, 92, 92, 97, 97, 116, 116, 116, 116, 119, 119, 125, 125, 144, 144, 144, 144, 158, 158, 170, 170, 170, 170, 197, 197, 197, 197, 209, 209, 213, 213, 213, 213, 232, 232, 232, 232, 238, 238, 252, 252, 252, 252, 283, 283, 312, 312, 312, 312, 318, 318, 326, 326]}, "dispersion_cm-1": {"(ζ, 0, 0)": {"ζ = 0": [0, 0, 0, 73, 73, 73, 75, 78, 78, 81, 82, 82, 92, 92, 95, 95, 96, 99, 105, 117, 123, 123, 128, 132, 133, 133, 134, 140, 146, 151, 159, 164, 164, 175, 186, 190, 193, 193, 197, 197, 200, 202, 209, 209, 217, 217, 229, 229, 242, 242, 247, 250, 258, 258, 270, 274, 274, 275, 278, 295, 295, 298, 306, 312, 324, 345], "ζ = 3/4*": [54, 57, 60, 65, 73, 75, 76, 78, 81, 83, 84, 85, 88, 91, 92, 93, 95, 98, 102, 116, 116, 118, 120, 123, 124, 140, 141, 148, 153, 154, 154, 155, 158, 159, 187, 187, 190, 193, 195, 198, 201, 202, 204, 205, 214, 216, 228, 230, 239, 240, 244, 249, 250, 257, 262, 273, 276, 282, 290, 291, 307, 313, 313, 324, 332, 332], "ζ = 3/2": [54, 59, 60, 67, 69, 73, 74, 74, 81, 81, 84, 86, 88, 90, 92, 97, 97, 97, 111, 115, 116, 118, 120, 121, 130, 138, 139, 145, 149, 152, 156, 157, 159, 161, 187, 187, 187, 193, 195, 199, 201, 202, 205, 209, 209, 221, 228, 228, 240, 242, 243, 247, 250, 255, 272, 277, 277, 281, 288, 288, 296, 313, 313, 324, 330, 338]}, "(ζ, ζ, 0)": {"ζ = 0": [0, 0, 0, 73, 73, 73, 75, 78, 78, 81, 82, 82, 92, 92, 95, 95, 96, 99, 105, 117, 123, 123, 128, 132, 133, 133, 134, 140, 146, 151, 159, 164, 164, 175, 186, 190, 193, 193, 197, 197, 200, 202, 209, 209, 217, 217, 229, 229, 242, 242, 247, 250, 258, 258, 270, 274, 274, 275, 278, 295, 295, 298, 306, 312, 324, 345], "ζ = 1/3*": [45, 48, 61, 67, 69, 72, 77, 80, 81, 81, 82, 86, 89, 89, 90, 93, 97, 100, 101, 116, 118, 119, 124, 125, 128, 139, 142, 145, 147, 153, 156, 158, 160, 163, 186, 187, 190, 193, 196, 199, 200, 203, 204, 210, 210, 219, 228, 229, 240, 243, 244, 247, 253, 256, 268, 271, 276, 281, 288, 293, 294, 310, 313, 323, 325, 340], "ζ = 1/2": [54, 59, 60, 67, 69, 73, 74, 74, 81, 81, 84, 86, 88, 90, 92, 97, 97, 97, 111, 115, 116, 118, 120, 121, 130, 138, 139, 145, 149, 152, 156, 157, 159, 161, 187, 187, 187, 193, 195, 199, 201, 202, 205, 209, 209, 221, 228, 228, 240, 242, 243, 247, 250, 255, 272, 277, 277, 281, 288, 288, 296, 313, 313, 324, 330, 338]}, "(0, 0, ζ)": {"ζ = 0": [0, 0, 0, 73, 73, 73, 75, 78, 78, 81, 82, 82, 92, 92, 95, 95, 96, 99, 105, 117, 117, 123, 123, 133, 133, 133, 133, 140, 146, 151, 151, 159, 164, 164, 190, 193, 193, 197, 197, 200, 200, 209, 209, 217, 217, 229, 229, 238, 242, 242, 247, 258, 258, 270, 270, 274, 274, 275, 280, 295, 295, 295, 306, 312, 324, 345], "ζ = 3/4*": [45, 45, 68, 68, 69, 75, 75, 79, 81, 81, 81, 88, 89, 90, 90, 90, 99, 99, 113, 113, 116, 117, 117, 123, 125, 137, 144, 144, 145, 145, 151, 157, 164, 164, 188, 188, 197, 197, 197, 199, 199, 203, 208, 208, 210, 210, 232, 232, 240, 240, 244, 248, 248, 268, 268, 273, 278, 280, 280, 285, 311, 315, 316, 316, 323, 341], "ζ = 3/2": [68, 68, 68, 68, 74, 74, 80, 80, 80, 80, 85, 85, 85, 85, 92, 92, 97, 97, 116, 116, 116, 116, 119, 119, 125, 125, 144, 144, 144, 144, 158, 158, 170, 170, 170, 170, 197, 197, 197, 197, 209, 209, 213, 213, 213, 213, 232, 232, 232, 232, 238, 238, 252, 252, 252, 252, 283, 283, 312, 312, 312, 312, 318, 318, 326, 326]}}, "density_of_states": {"bin_width_cm-1": 20, "percent_of_modes": [0, 1, 3, 9, 14, 7, 6, 9, 3, 8, 9, 6, 7, 5, 5, 5, 4, 0]}, "mean_frequency_cm-1": 175, "mean_frequency_by_element_cm-1": {"Ba": 89, "Y": 152, "Sc": 224, "S": 213}, "debye_temperature_of_the_mean_frequency_K": 335, "widest_gap_cm-1": 0, "zero_point_energy_meV_per_atom": 32.5, "vibrational_free_energy_meV_per_atom": {"50 K": 32, "100 K": 28, "200 K": 9, "298 K": -20, "600 K": -153, "1000 K": -389}, "vibrational_entropy_J_per_K_mol_atoms": {"50 K": 3.5, "100 K": 11.3, "200 K": 24.2, "298 K": 33.2, "600 K": 50.0, "1000 K": 62.6}, "isochoric_heat_capacity_J_per_K_mol_atoms": {"50 K": 7.2, "100 K": 15.3, "200 K": 21.5, "298 K": 23.3, "600 K": 24.5, "1000 K": 24.8}, "isochoric_specific_heat_at_298_K_J_per_g_K": 0.347, "mean_on_site_force_constant_N_per_m": {"Ba": 73, "Y": 145, "Sc": 149, "S": 94}, "rms_displacement_along_one_axis_at_298_K_Å": {"Ba": 0.095, "Y": 0.083, "Sc": 0.084, "S": 0.095}, "rms_displacement_along_one_axis_at_0_K_Å": {"Ba": 0.039, "Y": 0.039, "Sc": 0.045, "S": 0.053}, "rms_displacement_by_axis_at_298_K_Å": {"Ba": {"c": 0.097, "perpendicular to c": 0.094}, "Y": {"c": 0.073, "perpendicular to c": 0.088}, "Sc": {"c": 0.076, "perpendicular to c": 0.087}, "S": {"c": 0.088, "perpendicular to c": 0.098}}}, "ground_state": {"method": "r²SCAN+rVV10", "program": "dft", "energy_above_hull_meV_per_atom": 0, "magnetic_order": "none"}, "notes_on_the_results": {"notes": ["The zone's boundary is listed only where a wave doubles the cell. The softest mode there has 64% of its kinetic energy on Ba, 21% on S and 11% on Y, and moves the atoms mostly perpendicular to c. Ba moves furthest.", "The spectrum has no gap wider than 6 cm⁻¹."]}, "run_times": {"this_property": ["r²SCAN+rVV10 single point, 57 runs: from 7 s (22 atoms, 4×4×4 k-mesh) to 62 s (44 atoms, 32 k-points) on 16 vCPUs (AMD EPYC), summing to 34 min.", "r²SCAN DFPT permittivity and Born charges with their ground state (22 atoms, 32 k-points, further k-points of its own for the field's response): 24 s on 16 vCPUs (AMD EPYC).", "phonopy, phonon spectrum and thermal properties from given force constants (22 atoms): 3 s on 4 vCPUs (AMD EPYC).", "phonopy, phonon density of states from given force constants (22 atoms): 2 s on 4 vCPUs (AMD EPYC).", "phonopy, phonon dispersion from given force constants (22 atoms): 2 s on 4 vCPUs (AMD EPYC).", "Together these used 9.1 vCPU-hours."]}}